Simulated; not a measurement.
{"formula": "RhNb4S8", "space_group": "P6_3/mmc", "property": "plasma frequency and Fermi velocity", "method": {"name": "r²SCAN", "program": "The DFT code and BoltzTraP2 26.3.1", "known_error": "In our tests on 28 metals, its plasma frequencies missed the measured ones by 13% in the median and were mostly too high, most of all in the magnets Fe and FeSn, at 1.7 and 2.6 times the measured."}, "notes": ["BoltzTraP2 interpolated the bands from 56 irreducible k-points. The sums over the Fermi surface are at 300 K, without spin–orbit coupling. The plasma frequency is Drude's, unscreened. All electrons are taken to have one mean free path λ, which isn't calculated. Correlations that make electrons heavier are left out."], "values": {"plasma_frequency_eV": 1.74, "rms_fermi_velocity_1e5_m_per_s": 2.5, "resistivity_times_mean_free_path_1e-16_ohm_m2": 43.8, "lowest_plasma_frequency_eV": 1.55, "highest_plasma_frequency_eV": 1.82, "resistivity_times_mean_free_path_along_best_axis_1e-16_ohm_m2": 39.1, "resistivity_times_mean_free_path_along_worst_axis_1e-16_ohm_m2": 57.5}, "structure": {"cell": {"a": 6.685, "c": 11.998}, "sites": [["Rh", "2a", 0, 0, 0], ["Nb", "2b", 0, 0, 0.25], ["Nb", "6h", 0.4921, 0.9842, 0.25], ["S", "4f", "1/3", "2/3", 0.1154], ["S", "12k", 0.1664, 0.3328, 0.6214]], "relaxed_in": "r²SCAN", "starting_structure": "a guess, made by putting other elements into another crystal's structure, and relaxing or resizing it with learned potentials"}, "ground_state": {"method": "r²SCAN", "program": "dft", "energy_above_hull_meV_per_atom": 0, "magnetic_order": "none"}, "notes_on_the_results": {"notes": ["The plasma frequency is 1.82 eV in the ab plane and 1.55 along c, with a root mean square of 1.74. On their own k-mesh, these sums have 0.33 states per eV and atom at the Fermi level.", "The resistivity times λ is 39.1 × 10⁻¹⁶ Ω m² in the ab plane and 57.5 along c, with a harmonic mean of 43.8."]}, "run_times": {"this_property": ["r²SCAN single point with band energies, 3 runs (26 atoms, 144 k-points): from 15 s (bands at 24 k-points) to 51 s (bands at 320 k-points) on 16 vCPUs (AMD EPYC), summing to 82 s.", "BoltzTraP2, band interpolation and Boltzmann transport, 2 runs (26 atoms, 6 bands): 2 s (24 irreducible k-points) and 2 s (56 irreducible k-points) on 4 vCPUs (Intel Xeon).", "Together these used 22 vCPU-minutes."]}}